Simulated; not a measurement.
{"formula": "Sc6PTe5", "space_group": "C2/m", "property": "magnetic ground state among collinear orders", "method": {"name": "r²SCAN", "program": "dft", "known_error": "On metals with no moment on V to Ni or in an f shell in our tests, it told rightly whether a magnet has a net moment or is an antiferromagnet in 4 of 7, gave moments to 7 of 18 that have no magnetic order, and made weak magnets' moments several times too large. Its competing phases and elements may have used any of our builds. Put on one zero, their energies agreed within 0.13 meV per atom in nine of ten, but about one magnetic run in fifty ended in another state."}, "notes": ["The moments are spins alone, and a site's is that within a sphere whose radius is about 0.4 of its atom's shortest bond.", "A label such as Sc1 counts that element's sites, in the structure's order.", "The values leave out spin–orbit coupling."], "caution": "Some of these results are doubtful; see the notes after them.", "values": {"magnetic_order": "ferromagnetic", "kind_of_order_is_decided_in_this_method": false, "net_moment_μB_per_formula_unit": 0.78, "magnetisation_T": 0.031, "site_moments_μB": {"Sc1": 0.09, "Sc2": 0.07}, "spin_polarisation_at_fermi_level_percent": -39, "list_of_orders": [{"order": "parallel spins", "energy_meV_per_magnetic_atom": 0}, {"order": "no moments", "energy_meV_per_magnetic_atom": 0.3}]}, "structure": {"cell": {"a": 7.133, "b": 12.353, "c": 7.096, "beta": 109.42}, "sites": [["Sc", "4i", 0.2115, 0, 0.7725], ["Sc", "8j", 0.2173, 0.1443, 0.2212], ["P", "2a", 0, 0, 0], ["Te", "2d", 0, 0.5, 0.5], ["Te", "4g", 0, 0.3347, 0], ["Te", "4h", 0, 0.1753, 0.5]], "relaxed_in": "r²SCAN", "starting_structure": "a guess, made by putting other elements into another crystal's structure, and relaxing or resizing it with learned potentials"}, "ground_state": {"method": "r²SCAN", "program": "dft", "energy_above_hull_meV_per_atom": 13}, "notes_on_the_results": {"notes": ["By their coarse meshes of k-points, the list's energies can be several meV off.", "The polarisation is averaged over about 0.1 eV, and is negative since it favours the minority spin.", "The magnetic order is undecided, since no order with opposed spins was tried. The values are for parallel spins. The pairs that Te bridges at over 140° are Sc–Te–Sc at 5.78 to 6.52 Å (165 to 180°). DFT often gives a metal weak moments that the real one lacks, so this one's may not be real.", "This is the lowest state found from two collinear starts. The list's distances and energies, per Sc, are from rougher runs with fewer k-points, on the structure relaxed from parallel spins. With the full k-points, and relaxed only where that promised a gain, the best other state lies 0.7 meV per Sc higher.", "Its states at the Fermi level have no value with spin–orbit coupling, since the ground state and the further runs with it and without it don't all have the same net moment, which may or may not be the coupling's doing."]}}